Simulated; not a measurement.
{"formula": "SrFeN2", "space_group": "P2_1/c", "property": "Bader charges", "method": {"name": "r²SCAN, with Bader's analysis of the density", "program": "our DFT code", "known_error": "In our tests on over 100 crystals, our DFT code's and VASP's mean charges of an element differed by 0.01 e in the median, and by about 0.3 e at most, in perchlorates, where our DFT code's match a calculation with all the electrons."}, "notes": ["Sites are numbered by element in the order of the structure's list, and are given only where an element's atoms differ by 0.05 e or more.", "A range is over the atoms of one site, which the magnetic order or its distortion makes unlike.", "A Bader charge is not an oxidation state: in a salt it's usually smaller, and in an alloy it also counts how the atoms share the space.", "Our own script averages the atoms' charges, and gives any maximum of the density on a bond between two like atoms of a non-metal or metalloid to those atoms.", "Electrons between the atoms, as in an electride, count as an atom's unless the density has a maximum there.", "The remaining notes are on the crystal's structure and ground state.", "r²SCAN can give a metal moments that are too large, or that the real one lacks, and can choose the wrong order."], "caution": "The crystal's structure or ground state is in some doubt; see the notes after the results.", "structure": {"cell": {"a": 5.918, "b": 7.936, "c": 5.48, "beta": 114.99}, "sites": [["Sr", "4e", 0.1743, 0.093, 0.3382], ["Fe", "4e", 0.4075, 0.6346, 0.4064], ["N", "4e", 0.2598, 0.0729, 0.9049], ["N", "4e", 0.3343, 0.6907, 0.0651]], "relaxed_in": "r²SCAN", "starting_structure": "a guess, made by putting other elements into another crystal's structure, and relaxing or resizing it with learned potentials"}, "values": {"mean_charges_e": {"Sr": 1.52, "Fe": 1.27, "N": -1.39}, "charges_of_unlike_sites_e": {"Fe": {"from": 1.24, "to": 1.29}, "N1": -1.46, "N2": -1.33}, "mean_basin_volumes_Å3": {"Sr": 17.5, "Fe": 9.2, "N": 15.8}}, "ground_state": {"method": "r²SCAN", "program": "our DFT code", "energy_above_hull_meV_per_atom": 40, "magnetic_order": "ferrimagnetic"}, "notes_on_the_results": {"notes": ["The remaining notes are on the crystal's structure and ground state.", "In its magnetic order, a distortion shifts atoms by up to 0.10 Å, which is averaged out in the structure that is given.", "Without a U, r²SCAN may turn an insulating nitride with moments into a metal: in our tests HSE06 opened a gap of over 0.3 eV in 12 of 40 such metals."]}, "run_times": {"this_property": ["Our DFT code, r²SCAN single point with Bader charges (16 atoms, 400 k-points, spin-polarised): 15 min on 4 vCPUs (Intel Xeon)."]}}